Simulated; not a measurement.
{"property": "segregation of a dopant, solute or vacancy to a planar fault", "host": "SiC", "host_structure": "4H", "fault": "quadruple Shockley stacking fault (4,4) on (0 0 0 1)", "guest": "B on a site of C, at a charge of −1", "series": ["Guests on sites of C at the quadruple Shockley stacking fault (4,4) on (0 0 0 1) in 4H-SiC"], "definition": "A segregation energy is that of the cell with the guest at a site, less that with it at the reference, 13.5 Å from the fault's middle. A negative one means that the fault binds the guest. The fault's numbers are Zhdanov's, counted towards the Si face. The cell has a uniform background of opposite charge, and no free carriers. The record is for this charge alone, which needn't be the stable one. The fault is polar: in r²SCAN an electron's potential energy steps by −0.251 eV across it, as the height rises towards the cation face. So a negative guest lies 0.251 eV higher anywhere below the fault, until free carriers screen the step. Its energies are shifted to count from the crystal on the other side, with the repeated cell's own field taken out. Every method takes r²SCAN's step, so they agree more than they otherwise would. The perfect crystal has two unlike sites, and the reference is the lower, which is cubic. Far from the fault the hexagonal one lies 0.078 eV higher in r²SCAN, and that much of such a site's energy isn't the fault's doing.", "method": "r²SCAN in VASP 6.6.1, with plane waves and PAW, in a fixed periodic cell of 288 sites, in which the faults lie 30 Å apart and the guest 10.7 Å from its images. The learned potential PET-MAD, which knows no charge, relaxed 24 starts, with the guest or its neighbours pushed off each site. r²SCAN relaxed every atom, from each ideal site, shaken and without symmetry. It took the PAW files C, Si and B, and our own optimiser moved the atoms. Any Bader charges are critic2's, on VASP's grid, and any moments are within the PAW spheres. The plane waves had a cutoff of 500 eV, with Gaussian smearing of 0.01 eV, and energies are taken to zero width. The k-mesh was 2×2×1, shifted off Γ. Each final structure was run with and without spin, unless it had closed shells and a gap of over 0.4 eV, and the lower state kept. HSE06 and PBEsol repeated the main sites as single points on r²SCAN's structures, at 500 and 500 eV. The structures were scaled by 1.001 for PBEsol, which brings the pure host to that functional's own volume. HSE06 began from r²SCAN's spin, at the one k-point (¼, ¼, ¼) and with a coarser grid for the orbitals, and its energies add r²SCAN's change from those to its own mesh and grid. There is no spin–orbit coupling, and no vibration or temperature. Neighbours are listed out to 2.30 Å, or to 1.22 times the nearest one's distance if that is more. The clean fault's and the perfect crystal's values are from smaller cells, with their own meshes and cutoffs. VASP's warning BRMIX is harmless where it comes from starting a charged cell with neutral atoms' densities.", "known_errors": "No segregation energy has been checked against a measurement. Wider or longer cells moved ten guests' energies by 0.003 eV (3%) on average, and at most by 0.019. A search with about three times the starts, and harder shakes, changed one of 32 cases drawn at random by over 0.01 eV: an interstitial H, by 0.08. None of those guests had a lone pair. Any checks and tests that are quoted were made in another program, our DFT code, on like cells. On 33 cases in semiconductors, the two programs' segregation energies differed on average by 0.005 eV (2%) in r²SCAN and 0.004 (2%) in HSE06, and at most by 0.04 of 1.5 eV.", "segregation_energy_on_the_site_nearest_the_fault's_middle_eV": {"r2SCAN": 0.203, "HSE06": 0.199, "PBEsol": 0.198}, "agreement": "The methods agree on the sign. They span 0.005, or 3% of their mean size.", "lowest_site_near_the_fault": {"height_ang": -1.58, "segregation_energy_eV": {"r2SCAN": 0.132, "HSE06": 0.131, "PBEsol": 0.134}}, "sites": [{"height_ang": 0.95, "segregation_energy_eV": {"r2SCAN": 0.203, "HSE06": 0.199, "PBEsol": 0.198}, "r2SCAN": {"without_the_guest": {"stacking": "hexagonal", "neighbours_ang": "3 Si at 1.883, 1 Si at 1.893"}, "neighbours_ang": "3 Si at 1.903, 1 Si at 1.919", "move_off_the_site_ang": 0.0, "bader_charge_e": -2.6, "gap_on_a_mesh_that_misses_the_band_edges_eV": 2.04}}, {"height_ang": -1.58, "segregation_energy_eV": {"r2SCAN": 0.132, "HSE06": 0.131, "PBEsol": 0.134}, "r2SCAN": {"without_the_guest": {"stacking": "cubic", "neighbours_ang": "4 Si at 1.885"}, "neighbours_ang": "4 Si at 1.906", "move_off_the_site_ang": 0.0, "bader_charge_e": -2.6, "gap_on_a_mesh_that_misses_the_band_edges_eV": 1.98}}, {"height_ang": 3.46, "segregation_energy_eV": {"r2SCAN": 0.159}, "r2SCAN": {"without_the_guest": {"stacking": "cubic", "neighbours_ang": "4 Si at 1.884"}, "neighbours_ang": "4 Si at 1.904", "move_off_the_site_ang": 0.0, "bader_charge_e": -2.6, "gap_on_a_mesh_that_misses_the_band_edges_eV": 2.0}}, {"height_ang": -4.09, "segregation_energy_eV": {"r2SCAN": 0.228}, "r2SCAN": {"without_the_guest": {"stacking": "cubic", "neighbours_ang": "3 Si at 1.883, 1 Si at 1.888"}, "neighbours_ang": "3 Si at 1.903, 1 Si at 1.908", "move_off_the_site_ang": 0.0, "bader_charge_e": -2.6, "gap_on_a_mesh_that_misses_the_band_edges_eV": 1.88}}, {"height_ang": 13.52, "role": "the reference", "stands_at_eV": 0.0, "r2SCAN": {"without_the_guest": {"stacking": "cubic", "neighbours_ang": "4 Si at 1.885"}, "neighbours_ang": "4 Si at 1.906", "move_off_the_site_ang": 0.01, "bader_charge_e": -2.6, "gap_on_a_mesh_that_misses_the_band_edges_eV": 1.87}}, {"height_ang": -14.15, "segregation_energy_eV": {"r2SCAN": 0.329}, "r2SCAN": {"without_the_guest": {"stacking": "hexagonal", "neighbours_ang": "3 Si at 1.883, 1 Si at 1.892"}, "neighbours_ang": "3 Si at 1.902, 1 Si at 1.918", "move_off_the_site_ang": 0.0, "bader_charge_e": -2.6, "gap_on_a_mesh_that_misses_the_band_edges_eV": 1.81}}], "clean_fault_r2SCAN": {"energy_mJ_per_m2": -4.2, "expansion_along_the_normal_ang": -0.015, "volume_for_each_site_ang3": 10.31}, "perfect_crystal_r2SCAN": {"space_group": "P6_3mc (186)", "unstrained_cell_to_which_the_indices_refer": {"a_ang": 3.076, "b_ang": 3.076, "c_ang": 10.071, "alpha": 90.0, "beta": 90.0, "gamma": 120.0}, "bulk_modulus_at_fixed_shape_and_sites_GPa": 228, "unstrained_gap_on_its_own_denser_mesh_eV": 2.61}, "structures_r2SCAN": {"about": "The atoms are those nearest the guest, in Å from it, with z along the fault's normal.", "cell_ang": [[9.228, -5.328, 0.0], [0.0, 10.655, 0.0], [0.0, 0.0, 30.199]], "at_a_height_of_0.95_ang": ["B 0.000 0.000 0.000", "Si -1.555 -0.897 0.632", "Si 0.000 1.795 0.632", "Si 1.554 -0.897 0.632", "Si -0.001 0.000 -1.919", "C 1.546 2.692 -0.003", "C 3.105 -0.006 -0.003", "C -1.558 -2.686 -0.003", "C 1.557 -2.686 -0.003", "C -3.105 -0.006 -0.003", "C -1.547 2.692 -0.003", "C -1.556 -0.898 2.538", "C 0.000 1.797 2.538", "C 1.556 -0.898 2.538", "C 1.550 -0.895 -2.561", "C -0.001 1.791 -2.561", "C -1.552 -0.895 -2.561"], "at_the_reference": ["B 0.000 0.000 0.000", "Si -1.557 0.899 0.632", "Si 0.000 -1.797 0.632", "Si 1.556 0.899 0.631", "Si -0.001 0.000 -1.908", "C 1.550 -2.691 -0.003", "C 1.555 2.689 -0.003", "C 3.106 0.003 -0.003", "C -1.551 -2.691 -0.003", "C -3.106 0.003 -0.003", "C -1.556 2.688 -0.002", "C 0.000 1.790 -2.545", "C 1.550 -0.895 -2.545", "C -1.551 -0.895 -2.545", "C -1.556 0.899 2.544", "C 0.000 -1.797 2.544", "C 1.556 0.898 2.543", "Si 0.000 0.000 3.119"]}, "run_times": ["r²SCAN relaxation of the perfect crystal, in VASP (8 atoms): 614 s on 16 vCPUs (AMD EPYC).", "r²SCAN relaxation of a fault, with single points of it and of the perfect crystal, in VASP, 2 runs (24 to 48 atoms): 314 to 863 s each on 32 vCPUs (AMD EPYC).", "a search of a guest's sites and forms on the learned potential PET-MAD (288 atoms): 257 s on 16 vCPUs (AMD EPYC).", "r²SCAN runs of the wide cell without a guest, in VASP, 2 runs (288 atoms): 823 to 7,071 s each on 32 vCPUs (AMD EPYC).", "r²SCAN relaxation and single point of a guest at one site, in VASP, 6 runs (288 atoms): 3,108 to 7,189 s each on 32 vCPUs (AMD EPYC, Intel Xeon).", "HSE06 single points on r²SCAN's structures, in VASP, 3 runs (288 atoms): 2,558 to 3,855 s each on 32 vCPUs (AMD EPYC, Intel Xeon).", "PBEsol search for the perfect crystal's volume, in VASP (8 atoms): 41 s on 16 vCPUs (AMD EPYC).", "PBEsol single points on r²SCAN's structures, in VASP, 3 runs (288 atoms): 371 to 414 s each on 32 vCPUs (AMD EPYC)."]}